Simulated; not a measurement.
{"formula": "FrRbS2", "space_group": "Imm2", "property": "orbital make-up of the electronic states", "method": {"name": "r²SCAN+rVV10, with Löwdin's projections of the states", "program": "our DFT code", "known_error": "In our tests on 61 crystals, our DFT code and VASP agreed within 0.05 eV on a centre and 1 point on a share nine times in ten, but another choice of orbitals often changes a share by 10 to 60% of itself, and typically moves a centre by 0.1 eV, or by 0.3 for an early metal's d and 0.7 for a metal's p."}, "notes": ["Our DFT code projects the states on free atoms' orbitals, made orthogonal by Löwdin's method, and our own script averages over energy, so counts and shares are approximate.", "A shell's centre is the mean energy of the middle 80% of its filled states, over all its element's atoms, and its marks are the means around their 10% and 90% points. Its count includes its share of the bonds, so a formally empty shell has one too.", "Energies are from the valence-band top, and states are counted down to −17 eV. A shell may have gaps between its marks, so its centre is a mean and needn't be a level. Weight in a distant band can pull a mark far out, and the centre too.", "The shares of the highest filled and the lowest empty state are means over any states that are degenerate with them. Those within 0.3 eV can differ, since a flatter band nearby can outweigh that state.", "These states are calculated without spin–orbit coupling, which would split Rb 4p.", "The remaining notes are on the crystal's structure and ground state.", "Nearly all the compounds of Fr from which the hull is built are copies of like elements' compounds, so a missing competing phase is likelier than usual.", "The gap in r²SCAN+rVV10 is typically 20 to 30% too narrow, by our tests."], "caution": "Some of these results are doubtful; see the notes after them.", "structure": {"cell": {"a": 5.001, "b": 7.412, "c": 8.737}, "sites": [["Fr", "2a", 0, 0, 0], ["Rb", "2a", 0, 0, 0.4766], ["S", "4d", 0, 0.3571, 0.7515]], "relaxed_in": "r²SCAN+rVV10", "starting_structure": "a guess, made by putting other elements into another crystal's structure, with its cell estimated from like compounds, by learned potentials and a fit to DFT's volumes"}, "values": {"filled_shells": {"Rb 4p": {"electrons_per_atom": 6.0, "centre_eV": -11.34, "lower_mark_eV": -11.4, "upper_mark_eV": -11.2}, "S 3p": {"electrons_per_atom": 4.9, "centre_eV": -2.16, "lower_mark_eV": -5.5, "upper_mark_eV": -0.3}}, "shares_within_0.3_eV_of_the_valence_band_top_percent": {"S 3p": 94, "the rest": 6}, "shares_within_0.3_eV_of_the_conduction_band_bottom_percent": {"S 3p": 31, "the rest": 69}, "shares_of_the_highest_filled_state_percent": {"S 3p": 94, "the rest": 6}, "shares_of_the_lowest_empty_state_percent": {"S 3p": 26, "the rest": 74}}, "ground_state": {"method": "r²SCAN+rVV10", "program": "our DFT code", "energy_above_hull_meV_per_atom": 30, "magnetic_order": "none"}, "notes_on_the_results": {"notes": ["The highest energy at which Rb 4p holds most of the states is −11.23 eV, and the next band begins 0.85 eV above that.", "The rest of the states lies in shells that aren't named, such as most elements' outer s, or in no orbital, as between the atoms. At the conduction-band bottom it is so large that the named shells are a poor description. Most metals' empty p shells aren't projected on, so their neighbours' counts and shares take in part of that weight."]}, "run_times": {"this_property": ["Our DFT code, r²SCAN+rVV10 single point with density of states (4 atoms, 6×6×6 k-mesh, 14×14×14 k-mesh for the density of states): 31 s on 16 vCPUs (Intel Xeon)."]}}